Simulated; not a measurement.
{"reaction": "ScHBr2 + BH3 → ScH2Br + BH2Br", "what": "Exchange of ligands in the gas: Br on Sc changes places with H on the B of BH3.", "about": "One reaction of two uncharged molecules in the gas. The first is a precursor for atomic layer or chemical vapour deposition, a fragment of one or the product of its earlier exchanges, and the other a co-reactant, etchant, by-product or radical that it may meet. Such reactions run where doses overlap, and are only analogues of those on a surface. The reaction was listed by rule, so the same pair may react faster in another way, and its molecules may never have been made. Each is taken as a monomer, though some, such as BH3 and many of Al's, dimerise. Formulas show which atoms are joined, and no multiple bonds.", "method": {"program": "PySCF 2.15.1, in Gaussian basis sets with density fitting. Elements beyond Kr have scalar-relativistic core potentials, and lighter ones no relativity.", "search": "The learned potential OrbMol-v2 searched each molecule's shapes, conformers and spins. It sought the path from random guesses with the bonds half made, and by drawing the free molecules together, and followed each saddle down on both sides. Isomers of one complex are taken to interconvert freely.", "structures": "The lowest few forms of each molecule and the lowest path's saddles were relaxed in ωB97X-D3(BJ), in def2-TZVP with def2-SVP on C and H. So were that path's intermediates, and the reactants' complex and the deepest one where the potential binds them by over 34 kJ/mol, in one whole spin. That functional also gave the harmonic vibrations (by finite differences), the dipoles, the Mayer bond orders and the Hirshfeld charges, whose free atoms are spherical, spin-restricted Hartree–Fock ones.", "energies": "Single points on those structures in def2-TZVPD, with no counterpoise correction. ωB97M-V is the main method, and each molecule has the spin that is lowest in it. Open shells are unrestricted, and so is a singlet saddle, pair's complex or molecule with a partly filled d shell, where ωB97X-D3(BJ) finds that lower. Those states were tested for stability only in that functional, from which the others start. The d⁰ molecules of Cr, Ru and Os were tested too, unless a doubt says otherwise, but are taken as open shells only where all four functionals prefer that by 8 kJ/mol or more, since exact exchange favours it. Other singlet molecules are restricted and untested. r²SCAN has no exact exchange, and usually puts barriers too low. Spin–orbit coupling is left out, but for the levels of free O, OH and halogen atoms, which are from separate first-order PBE0 runs in our DFT code.", "CCSD(T)": "On restricted Hartree–Fock orbitals with a frozen core, in def2-TZVPP, plus MP2's change on going to def2-QZVPP. It isn't extrapolated to a complete basis. Transition metals' outer s and p shells, and the d shells of Ga to Br and In to I, are correlated in these valence bases with no counterpoise correction, which overbinds their saddles and complexes (by up to 26 kJ/mol, or 39%, in a few tests in MP2).", "thermal_terms": "Ideal gases at 1 bar, of rigid rotors with unscaled harmonic vibrations, each in one conformer. The entropy of modes under about 100 cm⁻¹ is damped by Grimme's formula. All the methods share these terms.", "rates": "Transition-state theory from the free reactants over each saddle, with Eckart's tunnelling. That is in series with their meeting, as hard spheres 5 Å across, and with the products' parting, by detailed balance with such a meeting (or for a single product, with its falling apart at kT/h). They're forward rates, in the limit of high pressure, with any complex in a steady state. An error of 10 kJ/mol changes one eightfold at 300 °C. The shared entropies' error can be tenfold too, and isn't in the spread."}, "known_errors": ["Against measurements on small molecules, ωB97M-V missed three of our five marks. Its reaction enthalpies are off by 7 kJ/mol on average (8%) in 27 cases with no transition metal, which passed, and by 20 (24%) in 14 with one, which missed. Its 16 rates of abstraction are off threefold on average, which passed. Its 12 other rates are off twentyfold, and their changes between like cases by 106%, which missed. The worst are its only two of transition metals: Ti(NMe2)4 with NH3 is ten million times too slow, for no known reason, and Fe(CO)4 with H2, which changes spin, 20,000 times too fast. Its 20 activation energies are off by 7 kJ/mol (42%), which missed. In that order CCSD(T), which lacks that Ti case, is off by 6%, 16%, elevenfold, eightfold and 21%. Four more cases have no calculated rate. Nearly all the rates are of silanes and germanes, and none is of Mo, W, Ru, Rh or Ir, nor of an exchange between centres, a silylation, an addition to an oxo or a transfer of O.", "In 47 random cases with a rate, most of them small, a separate search from other random starts gave one over ten times higher in 1 (2%), by 300,000 times, and over ten times lower in 2.", "DFT refines only the potential's lowest saddle for a stage, unless that fails. "], "molecules": {"ScHBr2": {"spin": "singlet", "reacting_bonds": ["Sc–Br 2.43 Å, order 1.06"], "charges_e": ["Sc +0.65"], "dipole_D": 0.44, "symmetry_number": 2}, "BH3": {"spin": "singlet", "reacting_bonds": ["B–H 1.20 Å, order 0.98"], "charges_e": ["B +0.18"], "dipole_D": 0.0, "symmetry_number": 6}, "ScH2Br": {"spin": "singlet", "reacting_bonds": ["Sc–H 1.80 Å, order 0.96"], "charges_e": ["Sc +0.69"], "dipole_D": 0.9, "symmetry_number": 2}, "BH2Br": {"spin": "singlet", "reacting_bonds": ["B–Br 1.89 Å, order 1.34"], "charges_e": ["B +0.15"], "dipole_D": 0.66, "symmetry_number": 2}}, "reaction_enthalpy_at_298_K_kJ_mol": {"ωB97M-V": 134.8, "PW6B95-D3(BJ)": 139.2, "PBE0-D3(BJ)": 137.0, "r²SCAN-D4": 142.5, "CCSD(T)": 144.1, "range": "9.3 kJ/mol, 7% of their mean size", "signs": "agree"}, "of_which_zero_point_kJ_mol": -4.7, "reaction_entropy_at_298_K_J_mol_K": 13.3, "ωB97M-V_reaction_free_energy_at_1_bar_kJ_mol": {"100 °C": 129.5, "200 °C": 127.7, "300 °C": 125.7, "400 °C": 123.6}, "paths": [{"whole_spin": "singlet", "tries": 64, "path": "The lowest found. A lower one may exist.", "stages": [{"no_barrier": "On the potential the free reactants can fall together into the products' complex with no barrier. ωB97X-D3(BJ) single points at 24 places on that approach, from +0 to -138 kJ/mol over those molecules in their lowest spins, show none over 4 kJ/mol, though one between two of them wouldn't show, and that functional and basis tend to bind more than ωB97M-V does."}], "lowest_complexes_found": [{"what": "the reactants' complex", "enthalpy_over_the_free_reactants_at_298_K_kJ_mol": {"ωB97M-V": -231.7, "PW6B95-D3(BJ)": -249.0, "PBE0-D3(BJ)": -255.0, "r²SCAN-D4": -255.5, "range": "23.8 kJ/mol, 10% of their mean size", "signs": "agree"}, "entropy_at_298_K_J_mol_K": -136.5, "parting": ["Sc–Br 2.42 Å, order 1.12", "B–H 1.25 Å, order 0.71"], "forming": ["Sc–H 2.07 Å, order 0.26", "B–Br 4.04 Å, order 0.00"], "other_bonds_between_the_two": ["Sc–B 2.23 Å, order 0.60", "Sc–H 2.08 Å, order 0.25", "H–B 1.26 Å, order 0.67"], "charge_on_the_first_reactants_atoms_e": 0.18}]}], "rates": {"no_saddle": "The methods enter only by the reaction's free energy, so their agreement says nothing of the rate's error.", "°C": [100, 200, 300, 400], "log10_rate_constant_cm3_per_molecule_and_s": {"ωB97M-V": [-27.6, -23.6, -20.9, -19.0], "PW6B95-D3(BJ)": [-28.3, -24.0, -21.3, -19.3], "PBE0-D3(BJ)": [-28.0, -23.8, -21.1, -19.2], "r²SCAN-D4": [-28.7, -24.4, -21.6, -19.6], "CCSD(T)": [-29.0, -24.6, -21.7, -19.7], "range": [1.4, 1.0, 0.8, 0.7]}, "ωB97M-V_log10_chance_per_collision": [-18.4, -14.4, -11.8, -9.9], "ωB97M-V_limited_at_300_°C_by": "the products' parting, so this is only a ceiling, and the need to line up can make the real rate far lower"}, "doubts": ["Some of these results are doubtful; see the notes after them."], "notes_on_the_results": {"doubts": ["At 100 °C and 1 bar a complex's free energy in ωB97M-V is 180 kJ/mol under both the free reactants' and the products'. So once collisions have cooled it the pair can be held there, and the products may come far more slowly than this rate, which counts only free reactants."]}, "run_times": ["search over shapes, conformers and spins, with the learned potential OrbMol-v2, 4 runs (4 atoms): 11 to 12 s each on 4 vCPUs (AMD EPYC).", "ωB97X-D3(BJ) relaxations and vibrations, and single points in four functionals, in PySCF, 4 runs (4 atoms): 14 to 103 s each on 4 vCPUs (AMD EPYC).", "search for a reaction's path, with the learned potential OrbMol-v2 (8 atoms): 77 s on 16 vCPUs (Intel Xeon).", "ωB97X-D3(BJ) single points along a path, in PySCF (8 atoms): 194 s on 8 vCPUs (Intel Xeon).", "ωB97X-D3(BJ) relaxation of a complex, its vibrations, and single points in four functionals, in PySCF (8 atoms): 420 s on 8 vCPUs (AMD EPYC).", "CCSD(T) in a triple-zeta basis, and MP2 in that and a quadruple-zeta one, in PySCF (4 atoms): 116 s on 8 vCPUs (AMD EPYC).", "CCSD(T) in a triple-zeta basis, and MP2 in that and a quadruple-zeta one, in PySCF, 3 runs (4 atoms): 5 to 62 s each on 4 vCPUs (AMD EPYC)."]}